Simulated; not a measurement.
{"reaction": "CoCp(CO)2 + AlH3 → CoH(CO)2 + AlH2Cp", "what": "Exchange of ligands in the gas: Cp on Co changes places with H on the Al of AlH3.", "abbreviations": {"Cp": "cyclopentadienyl, C5H5"}, "about": "One reaction of two uncharged molecules in the gas. The first is a precursor for atomic layer or chemical vapour deposition, a fragment of one or the product of its earlier exchanges, and the other a co-reactant, etchant, by-product or radical that it may meet. Such reactions run where doses overlap, and are only analogues of those on a surface. The reaction was listed by rule, so the same pair may react faster in another way, and its molecules may never have been made. Each is taken as a monomer, though some, such as BH3 and many of Al's, dimerise. Formulas show which atoms are joined, and no multiple bonds.", "method": {"program": "PySCF 2.15.1, in Gaussian basis sets with density fitting. Elements beyond Kr have scalar-relativistic core potentials, and lighter ones no relativity.", "search": "The learned potential OrbMol-v2 searched each molecule's shapes, conformers and spins. It sought the path from random guesses with the bonds half made, and by drawing the free molecules together, and followed each saddle down on both sides. Isomers of one complex are taken to interconvert freely.", "structures": "The lowest few forms of each molecule and the lowest path's saddles were relaxed in ωB97X-D3(BJ), in def2-TZVP with def2-SVP on C and H. So were that path's intermediates, and the reactants' complex and the deepest one where the potential binds them by over 34 kJ/mol, in one whole spin. That functional also gave the harmonic vibrations (by finite differences), the dipoles, the Mayer bond orders and the Hirshfeld charges, whose free atoms are spherical, spin-restricted Hartree–Fock ones.", "energies": "Single points on those structures in def2-TZVPD, with no counterpoise correction. ωB97M-V is the main method, and each molecule has the spin that is lowest in it. Open shells are unrestricted, and so is a singlet saddle, pair's complex or molecule with a partly filled d shell, where ωB97X-D3(BJ) finds that lower. Those states were tested for stability only in that functional, from which the others start. The d⁰ molecules of Cr, Ru and Os were tested too, unless a doubt says otherwise, but are taken as open shells only where all four functionals prefer that by 8 kJ/mol or more, since exact exchange favours it. Other singlet molecules are restricted and untested. r²SCAN has no exact exchange, and usually puts barriers too low. Spin–orbit coupling is left out, but for the levels of free O, OH and halogen atoms, which are from separate first-order PBE0 runs in our DFT code.", "CCSD(T)": "On restricted Hartree–Fock orbitals with a frozen core, in def2-TZVPP, plus MP2's change on going to def2-QZVPP. It isn't extrapolated to a complete basis. Transition metals' outer s and p shells, and the d shells of Ga to Br and In to I, are correlated in these valence bases with no counterpoise correction, which overbinds their saddles and complexes (by up to 26 kJ/mol, or 39%, in a few tests in MP2).", "thermal_terms": "Ideal gases at 1 bar, of rigid rotors with unscaled harmonic vibrations, each in one conformer. The entropy of modes under about 100 cm⁻¹ is damped by Grimme's formula. All the methods share these terms.", "rates": "Transition-state theory from the free reactants over each saddle, with Eckart's tunnelling. That is in series with their meeting, as hard spheres 5 Å across, and with the products' parting, by detailed balance with such a meeting (or for a single product, with its falling apart at kT/h). They're forward rates, in the limit of high pressure, with any complex in a steady state. An error of 10 kJ/mol changes one eightfold at 300 °C. The shared entropies' error can be tenfold too, and isn't in the spread."}, "known_errors": ["Against measurements on small molecules, ωB97M-V missed three of our five marks. Its reaction enthalpies are off by 7 kJ/mol on average (8%) in 27 cases with no transition metal, which passed, and by 20 (24%) in 14 with one, which missed. Its 16 rates of abstraction are off threefold on average, which passed. Its 12 other rates are off twentyfold, and their changes between like cases by 106%, which missed. The worst are its only two of transition metals: Ti(NMe2)4 with NH3 is ten million times too slow, for no known reason, and Fe(CO)4 with H2, which changes spin, 20,000 times too fast. Its 20 activation energies are off by 7 kJ/mol (42%), which missed. In that order CCSD(T), which lacks that Ti case, is off by 6%, 16%, elevenfold, eightfold and 21%. Four more cases have no calculated rate. Nearly all the rates are of silanes and germanes, and none is of Mo, W, Ru, Rh or Ir, nor of an exchange between centres, a silylation, an addition to an oxo or a transfer of O.", "In 47 random cases with a rate, most of them small, a separate search from other random starts gave one over ten times higher in 1 (2%), by 300,000 times, and over ten times lower in 2.", "DFT refines only the potential's lowest saddle for a stage, unless that fails. "], "molecules": {"CoCp(CO)2": {"spin": "singlet", "reacting_bonds": ["Co–C 2.06 Å, order 0.51; summed over that group's 5 donor atoms, 2.08"], "charges_e": ["Co -0.00"], "dipole_D": 2.05, "symmetry_number": 1}, "AlH3": {"spin": "singlet", "reacting_bonds": ["Al–H 1.59 Å, order 0.95"], "charges_e": ["Al +0.49"], "dipole_D": 0.0, "symmetry_number": 6}, "CoH(CO)2": {"spin": "triplet", "other_spins_over_it_kJ_mol": {"singlet, as one determinant that mixes spins (⟨S²⟩ is 0.64 in ωB97M-V), so the pure spin's gap can be twice this": {"ωB97M-V": 41.4, "PW6B95-D3(BJ)": 36.6, "PBE0-D3(BJ)": 39.0, "r²SCAN-D4": 19.5}}, "reacting_bonds": ["Co–H 1.58 Å, order 0.88"], "charges_e": ["Co +0.10"], "dipole_D": 2.51, "symmetry_number": 1}, "AlH2Cp": {"spin": "singlet", "reacting_bonds": ["Al–C 2.23 Å, order 0.35; summed over that group's 5 donor atoms, 1.88"], "charges_e": ["Al +0.40"], "dipole_D": 1.88, "symmetry_number": 1}}, "reaction_enthalpy_at_298_K_kJ_mol": {"ωB97M-V": 111.9, "PW6B95-D3(BJ)": 114.6, "PBE0-D3(BJ)": 115.2, "r²SCAN-D4": 165.2, "CCSD(T)": 211.7, "range": "99.8 kJ/mol, 69% of their mean size", "signs": "agree"}, "of_which_zero_point_kJ_mol": -6.7, "reaction_entropy_at_298_K_J_mol_K": 64.9, "ωB97M-V_reaction_free_energy_at_1_bar_kJ_mol": {"100 °C": 87.5, "200 °C": 80.6, "300 °C": 73.5, "400 °C": 66.3}, "paths": [{"whole_spin": "singlet", "tries": 64, "path": "The lowest found. A lower one may exist.", "stages": [{"no_saddle_in_DFT": "The potential has one between the reactants' complex and an intermediate with both the old and the new bonds. DFT converged one from it, but its descents didn't reach those minima.", "electronic_energy_of_the_potentials_saddle_over_the_free_reactants_kJ_mol": {"ωB97M-V": 26.2, "PW6B95-D3(BJ)": 17.8, "PBE0-D3(BJ)": 12.2, "r²SCAN-D4": 23.8, "range": "14.0 kJ/mol, 70% of their mean size", "signs": "agree"}}, {"saddle_between": "an intermediate with both the old and the new bonds and the products' complex, by descents in DFT", "imaginary_mode_cm-1": "263i", "enthalpy_over_the_free_reactants_at_298_K_kJ_mol": {"ωB97M-V": 5.0, "PW6B95-D3(BJ)": -1.1, "PBE0-D3(BJ)": -5.3, "r²SCAN-D4": 5.6, "range": "10.9 kJ/mol, of values near zero", "signs": "differ"}, "of_which_zero_point_kJ_mol": 6.5, "entropy_at_298_K_J_mol_K": -157.2, "parting": ["Co–C 2.24 Å, order 0.39; summed over that group's 5 donor atoms, 0.72", "Al–H 1.74 Å, order 0.42"], "forming": ["Co–H 1.58 Å, order 0.50", "Al–C 2.08 Å, order 0.62; summed over that group's 5 donor atoms, 0.86"], "other_bonds_between_the_two": ["Co–Al 2.46 Å, order 0.34"], "charge_on_the_first_reactants_atoms_e": 0.05, "structure_Å": "Co 0.00 0.00 0.00; C -1.36 1.25 -1.28; H -2.07 1.55 -0.50; C -1.31 0.00 -1.93; H -1.86 -0.90 -1.65; C -0.54 0.15 -3.13; H -0.29 -0.66 -3.82; C -0.14 1.47 -3.24; H 0.47 1.89 -4.04; C -0.58 2.20 -2.07; H -0.77 3.28 -2.06; C -1.34 -0.55 1.06; O -2.20 -0.88 1.73; C 1.22 -0.93 0.88; O 2.03 -1.54 1.39; Al 1.08 2.06 -0.82; H 1.22 0.33 -0.94; H 0.63 2.25 0.73; H 2.41 2.72 -1.36"}], "lowest_complexes_found": [{"what": "the reactants' complex", "enthalpy_over_the_free_reactants_at_298_K_kJ_mol": {"ωB97M-V": -62.6, "PW6B95-D3(BJ)": -62.9, "PBE0-D3(BJ)": -63.4, "r²SCAN-D4": -64.3, "range": "1.7 kJ/mol, 3% of their mean size", "signs": "agree"}, "entropy_at_298_K_J_mol_K": -159.8, "parting": ["Co–C 2.05 Å, order 0.55; summed over that group's 5 donor atoms, 2.34", "Al–H 1.60 Å, order 0.92"], "forming": ["Co–H 3.30 Å, order 0.03", "Al–C 3.00 Å, order 0.09"], "other_bonds_between_the_two": ["Co–Al 2.61 Å, order 0.29"], "charge_on_the_first_reactants_atoms_e": 0.33}, {"what": "an intermediate with both the old and the new bonds", "enthalpy_over_the_free_reactants_at_298_K_kJ_mol": {"ωB97M-V": 1.1, "PW6B95-D3(BJ)": -4.3, "PBE0-D3(BJ)": -9.4, "r²SCAN-D4": 1.5, "range": "10.9 kJ/mol, of values near zero", "signs": "too near zero to tell"}, "entropy_at_298_K_J_mol_K": -147.8, "parting": ["Co–C 2.22 Å, order 0.37; summed over that group's 5 donor atoms, 0.78", "Al–H 1.73 Å, order 0.40"], "forming": ["Co–H 1.56 Å, order 0.52", "Al–C 2.11 Å, order 0.56; summed over that group's 5 donor atoms, 0.83"], "other_bonds_between_the_two": ["Co–Al 2.58 Å, order 0.30"], "charge_on_the_first_reactants_atoms_e": 0.09}]}, {"whole_spin": "triplet", "tries": 64, "path": "The lowest found. A lower one may exist.", "stages": [{"no_barrier": "On the potential the free reactants can fall together into an intermediate with both the old and the new bonds with no barrier. ωB97X-D3(BJ) single points at 24 places on that approach, from +63 to -78 kJ/mol over those molecules in their lowest spins, show none over 4 kJ/mol, though one between two of them wouldn't show, and that functional and basis tend to bind more than ωB97M-V does."}, {"no_saddle_in_DFT": "On the potential the free products can fall together into an intermediate with both the old and the new bonds with no barrier. ωB97X-D3(BJ) single points at 24 places on that approach, from +7 to -198 kJ/mol over those molecules in their lowest spins, rise by 11 kJ/mol, so there may be a barrier of up to about that, but a search from their top found no saddle of this reaction."}]}], "rates": {"whole_spin": "triplet", "no_saddle": "The methods enter only by the reaction's free energy, so their agreement says nothing of the rate's error.", "°C": [100, 200, 300, 400], "log10_rate_constant_cm3_per_molecule_and_s": {"ωB97M-V": [-21.8, -18.4, -16.1, -14.5], "PW6B95-D3(BJ)": [-22.1, -18.6, -16.4, -14.7], "PBE0-D3(BJ)": [-22.2, -18.7, -16.4, -14.8], "r²SCAN-D4": [-29.2, -24.2, -21.0, -18.7], "CCSD(T)": [-35.7, -29.4, -25.2, -22.3], "range": [13.9, 11.0, 9.1, 7.8]}, "ωB97M-V_log10_chance_per_collision": [-12.4, -9.0, -6.9, -5.3], "ωB97M-V_limited_at_300_°C_by": "the products' parting, so this is only a ceiling, and the need to line up can make the real rate far lower"}, "doubts": ["Some of these results are doubtful; see the notes after them."], "notes_on_the_results": {"doubts": ["A stage of the singlet path has no saddle in DFT, and its rate takes that stage to be no bottleneck.", "A stage of the triplet path has no saddle in DFT, and its rate takes that stage to be no bottleneck.", "The rate is the triplet path's, which the reactants in their lowest spins can reach only by a change of spin. That crossing wasn't calculated, and can make it far slower."]}, "run_times": ["search over shapes, conformers and spins, with the learned potential OrbMol-v2, 4 runs (4 to 15 atoms): 13 to 104 s each on 4 vCPUs (AMD EPYC, Intel Xeon).", "ωB97X-D3(BJ) relaxations and vibrations, and single points in four functionals, in PySCF (15 atoms): 2,814 s on 8 vCPUs (AMD EPYC).", "ωB97X-D3(BJ) relaxations and vibrations, and single points in four functionals, in PySCF, 2 runs (4 to 13 atoms): 15 to 369 s each on 4 vCPUs (AMD EPYC, Intel Xeon).", "ωB97X-D3(BJ) relaxations and vibrations, and single points in four functionals, in PySCF (6 atoms): 1,911 s on 16 vCPUs (AMD EPYC).", "search for a reaction's path, with the learned potential OrbMol-v2, 2 runs (19 atoms): 523 to 551 s each on 16 vCPUs (AMD EPYC).", "ωB97X-D3(BJ) saddle search and vibrations, and single points in four functionals, in PySCF, 2 runs (19 atoms): 5,326 to 14,220 s each on 8 vCPUs (AMD EPYC).", "ωB97X-D3(BJ) relaxation of a complex, its vibrations, and single points in four functionals, in PySCF, 2 runs (19 atoms): 1,859 to 2,859 s each on 8 vCPUs (AMD EPYC).", "ωB97X-D3(BJ) single points along a path, in PySCF (19 atoms): 5,954 s on 8 vCPUs (AMD EPYC).", "ωB97X-D3(BJ) single points along a path, and a saddle search from its top, in PySCF (19 atoms): 10,840 s on 8 vCPUs (AMD EPYC).", "CCSD(T) in a triple-zeta basis, and MP2 in that and a quadruple-zeta one, in PySCF (15 atoms): 3,223 s on 32 vCPUs (AMD EPYC).", "CCSD(T) in a triple-zeta basis, and MP2 in that and a quadruple-zeta one, in PySCF (4 atoms): 7 s on 4 vCPUs (AMD EPYC).", "CCSD(T) in a triple-zeta basis, and MP2 in that and a quadruple-zeta one, in PySCF, 2 runs (6 to 13 atoms): 626 to 2,408 s each on 8 vCPUs (AMD EPYC)."]}